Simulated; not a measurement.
{"formula": "Y8SiBi3Te4", "space_group": "R-3m", "property": "Bader charges", "method": {"name": "r²SCAN+rVV10, with Bader's analysis of the density", "program": "our DFT code", "known_error": "In our tests on over 100 crystals, our DFT code's and VASP's mean charges of an element differed by 0.01 e in the median, and by about 0.3 e at most, in perchlorates, where our DFT code's match a calculation with all the electrons."}, "notes": ["Sites are numbered by element in the order of the structure's list, and are given only where an element's atoms differ by 0.05 e or more.", "A Bader charge is not an oxidation state: in a salt it's usually smaller, and in an alloy it also counts how the atoms share the space.", "Our own script averages the atoms' charges, and gives any maximum of the density on a bond between two like atoms of a non-metal or metalloid to those atoms.", "Electrons between the atoms, as in an electride, count as an atom's unless the density has a maximum there.", "The values leave out spin–orbit coupling."], "structure": {"cell": {"a": 8.738, "c": 21.351}, "sites": [["Y", "6c", 0, 0, 0.2514], ["Y", "18h", 0.1573, 0.8427, 0.0776], ["Si", "3a", 0, 0, 0], ["Bi", "9e", 0.5, 0, 0], ["Te", "3b", 0, 0, 0.5], ["Te", "9d", 0.5, 0, 0.5]], "relaxed_in": "r²SCAN+rVV10", "starting_structure": "a guess, made by putting other elements into a known structure and scaling its cell"}, "values": {"mean_charges_e": {"Y": 1.69, "Si": -2.26, "Bi": -1.77, "Te": -1.49}, "charges_of_unlike_sites_e": {"Te1": -1.42, "Te2": -1.52}, "mean_basin_volumes_Å3": {"Y": 17.1, "Si": 37.2, "Bi": 42.8, "Te": 42.0}}, "ground_state": {"method": "r²SCAN+rVV10", "program": "our DFT code", "energy_above_hull_meV_per_atom": 19, "magnetic_order": "none"}, "run_times": {"this_property": ["Our DFT code, r²SCAN+rVV10 single point with Bader charges (16 atoms, 8×8×8 k-mesh): 47 s on 16 vCPUs (Intel Xeon)."]}}